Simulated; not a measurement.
{"title": "C dissolved in Re, between its sites and at its vacancies", "series": ["C in elemental metals, at vacancies", "C in elemental metals, between the sites", "Light impurities in Re, at vacancies", "Light impurities in Re, between the sites"], "method": "Plane-wave PAW DFT in VASP 6.6.1, in a neutral periodic cell of the ideal crystal, of fixed size, with no spin–orbit coupling. The supercells have no spin, though PBEsol tested the guest's main structures for a moment. The learned potentials PET-OMat-S 1.0 and PET-MAD-S 1.6 proposed structures and shaped the optimiser's steps, and give none of the values. r²SCAN relaxed them with quicker settings: a coarse 2×2×2 k-mesh, a smearing of 0.2 eV, a cutoff of 400 eV, and softer PAW datasets, some with fewer semicore shells. Those also gave the guest's force constants, by central differences with the host held still. Its final energies are single points at 500 eV, with the recommended or harder datasets, on a 5×5×5 mesh in the coarse mesh's density (Harris's energy), extrapolated from a smearing of 0.1 eV to none. For those each structure was given any symmetry that it had within 0.1 Å, and stretched to those datasets' lattice, which was relaxed at 800 eV. r²SCAN+rVV10, PBEsol and RPBE gave single points at those structures on the coarse mesh, stretched to each one's own lattice (for r²SCAN+rVV10 only to first order, by the pressure), and take r²SCAN's correction for the mesh and its force constants. Each relaxed its own gases and elements.", "search": "Each potential relaxed the guest from starts all over the crystal and within 2.8 Å of each vacancy, and shook the lowest forms. r²SCAN screened the unlike low ones by single points, and relaxed the likeliest. A lower form can be missed, and the guest meets no other defect or guest. Twenty random cases were searched again, harder and from another seed but with the same potentials. They gave no lower interstitial, and one trap that was 0.04 eV lower. ", "definitions": "A solution energy is that of putting one guest atom in the crystal, in the lowest form found, and is positive where that costs energy. It's static unless it has the zero-point energies, of the guest and the gas alone. At a vacancy the guest may take the empty site or lie beside it, and the removed atom joins the host. A binding energy is that gained when an interstitial guest meets a vacancy that is already there. A solubility is the guests per host atom in equilibrium with 1 bar of each named gas, for an ideal gas and guests that don't meet. Above about −2 it only says how far the guest's activity must fall for the solution to be dilute, and any compound that the guest forms with the host would cap it. Values at a temperature count the guest's own harmonic vibrations and its equivalent places, but not the host's vibrations, expansion, melting or changes of phase, which can be worth a decade or two. A relaxation volume is the defect's swelling of the crystal at a fixed shape: the rise in the cell's pressure times its volume, over the bulk modulus for an even scaling of the perfect crystal. A free crystal's can differ much where the crystal is anisotropic or its atoms shift under pressure, and a small one even in sign. The strain energy is roughly what the even swelling would release, and hasn't been taken off.", "known_errors": "The main method was set against measurements of B, C, N or O in metals, few of which are the metals of chips: 4 heats of solution were off by 35% on average (0.32 eV, at worst 0.76, and 1 too high), and their changes between hosts by 29%, with the right sign in 3 of the 3 large ones; 3 heats of solution under −2 eV were off by 3% on average (0.18 eV, at worst 0.25, and 2 too high), and their changes between hosts by 15%, with the right sign in 2 of the 2 large ones; 3 solubilities were off by 1.6 decades on average (at worst 1.6, and 1 too high). That missed our marks for the heats of solution. Any other quantity here is unchecked. In tests, a still finer mesh moved solution and binding energies by up to 0.07 eV (6%) in eight cases, harder datasets at 600 eV by up to 0.04 eV (1%) in six, and a self-consistent density moved five solution energies by up to 0.03 eV (1%). Seventeen metals' vacancies were within 3% of a second program's. The fine mesh's own correction can be 0.6 eV (20 to 60%), so the other methods, which borrow it, aren't wholly independent. The cell's size wasn't tested. Relaxation volumes come from the coarse mesh, and were up to 12% off for five interstitials, and probably about 20% for copper's vacancy, though one doubtful test gave 50%.", "host": {"name": "Re", "structure": "hexagonal close-packed", "space_group": "P6_3/mmc (194)", "r²SCAN lattice constants, Å": [2.765, 2.765, 4.474], "r²SCAN bulk modulus, under a uniform stretch with no relaxation, GPa": 389, "supercell": "96 sites, about 11 Å or more from their images"}, "forms": {"as an interstitial": {"solution energy, eV": {"from diamond": {"static": {"r²SCAN": 0.14, "r²SCAN+rVV10": 0.15, "PBEsol": 0.19, "RPBE": 0.17}}, "from CH₄, leaving H₂": {"static": {"r²SCAN": 1.49, "r²SCAN+rVV10": 1.37, "PBEsol": 1.48, "RPBE": 1.62}, "with zero-point energies": {"r²SCAN": 0.95, "r²SCAN+rVV10": 0.83, "PBEsol": 0.96, "RPBE": 1.1}}}, "agreement": "r²SCAN, r²SCAN+rVV10, PBEsol and RPBE put the static solution energy from diamond from 0.14 to 0.19 eV, a spread of 36% of r²SCAN's value.", "log₁₀ of the solubility in this form": {"under CH₄ and H₂": {"100 °C": {"r²SCAN": -9.9, "r²SCAN+rVV10": -8.3, "PBEsol": -10.0, "RPBE": -11.9}, "400 °C": {"r²SCAN": -3.3, "r²SCAN+rVV10": -2.4, "PBEsol": -3.3, "RPBE": -4.4}, "800 °C": {"r²SCAN": 0.0, "r²SCAN+rVV10": 0.6, "PBEsol": 0.0, "RPBE": -0.7}}}, "r²SCAN's lowest form": {"form": "The guest lies 1.95 Å from the nearest site, which is one of Re.", "guest's nearest atoms' distances, Å": {"Re": [2.04, 2.04, 2.04, 2.04, 2.04, 2.04]}, "guest's Bader charge, e": -1.31, "guest's Bader volume, Å³": 7.3, "quanta of the guest's vibrations, meV": [88, 89, 89], "relaxation volume, Å³": 6.5, "strain energy of the fixed cell, eV": 0.04, "atoms around the guest (x y z from it, Å)": "Re 0.00 1.69 -1.16; Re -1.46 -0.84 -1.16; Re 1.46 -0.84 -1.16; Re -1.46 0.84 1.16; Re 1.46 0.84 1.16; Re 0.00 -1.69 1.16; Re -2.78 1.61 -1.13; Re 2.78 1.61 -1.13; Re 0.00 -3.21 -1.13; Re 0.00 3.21 1.13; Re 2.78 -1.61 1.13; Re -2.78 -1.61 1.13"}}, "at a vacancy": {"lone vacancy's formation energy, eV": {"r²SCAN": 3.2, "r²SCAN+rVV10": 3.37, "PBEsol": 3.47, "RPBE": 3.1}, "solution energy, with the making of the vacancy, eV": {"from diamond": {"static": {"r²SCAN": 2.79, "r²SCAN+rVV10": 2.96, "PBEsol": 3.1, "RPBE": 2.72}}, "from CH₄, leaving H₂": {"static": {"r²SCAN": 4.14, "r²SCAN+rVV10": 4.18, "PBEsol": 4.39, "RPBE": 4.17}, "with zero-point energies": {"r²SCAN": 3.59, "r²SCAN+rVV10": 3.63, "PBEsol": 3.85, "RPBE": 3.64}}}, "binding energy, eV": {"static": {"r²SCAN": 0.54, "r²SCAN+rVV10": 0.56, "PBEsol": 0.57, "RPBE": 0.54}, "with zero-point energies": {"r²SCAN": 0.56, "r²SCAN+rVV10": 0.58, "PBEsol": 0.58, "RPBE": 0.56}}, "agreement": "r²SCAN, r²SCAN+rVV10, PBEsol and RPBE put the static binding energy from 0.54 to 0.57 eV, a spread of 6% of r²SCAN's value.", "log₁₀ of the vacancies per host atom that would trap half of the guests": {"100 °C": {"r²SCAN": -8.4, "r²SCAN+rVV10": -8.7, "PBEsol": -8.7, "RPBE": -8.4}, "400 °C": {"r²SCAN": -5.1, "r²SCAN+rVV10": -5.3, "PBEsol": -5.3, "RPBE": -5.1}, "800 °C": {"r²SCAN": -3.6, "r²SCAN+rVV10": -3.7, "PBEsol": -3.7, "RPBE": -3.6}}, "log₁₀ of the solubility in this form, with vacancies in equilibrium": {"under CH₄ and H₂": {"100 °C": {"r²SCAN": -44.6, "r²SCAN+rVV10": -45.1, "PBEsol": -48.2, "RPBE": -45.3}, "400 °C": {"r²SCAN": -22.1, "r²SCAN+rVV10": -22.4, "PBEsol": -24.0, "RPBE": -22.5}, "800 °C": {"r²SCAN": -11.4, "r²SCAN+rVV10": -11.6, "PBEsol": -12.6, "RPBE": -11.6}}}, "in r²SCAN": {"form": "The guest lies 1.75 Å from the nearest site, which is one of Re. Site with no atom of its own within 0.7 Å: Re (1.7 Å from the guest).", "guest's nearest atoms' distances, Å": {"Re": [2.02, 2.02, 2.02, 2.02, 2.2]}, "guest's Bader charge, e": -1.15, "guest's Bader volume, Å³": 9.2, "quanta of the guest's vibrations, meV": [47, 91, 94], "relaxation volume, Å³": 0.7, "strain energy of the fixed cell, eV": 0.0, "atoms around the guest (x y z from it, Å)": "Re 1.42 0.67 -1.27; Re -1.42 0.67 -1.27; Re 1.43 -0.97 1.05; Re -1.43 -0.97 1.05; Re 0.00 -1.80 -1.26; Re 2.78 1.42 1.02; Re -2.78 1.42 1.02; Re 0.00 3.05 -1.23"}}}, "run_times": ["a perfect crystal, relaxed in r²SCAN in VASP, 4 runs (2 atoms): 68 to 616 s each on 32 vCPUs (AMD EPYC).", "a perfect crystal, relaxed in PBEsol in VASP, 3 runs (2 atoms): 49 to 211 s each on 32 vCPUs (AMD EPYC, Intel Xeon).", "a perfect crystal, relaxed in RPBE in VASP, 3 runs (2 atoms): 35 to 261 s each on 32 vCPUs (AMD EPYC, Intel Xeon).", "a perfect crystal, relaxed in r²SCAN+rVV10 in VASP, 3 runs (2 atoms): 68 to 785 s each on 32 vCPUs (AMD EPYC).", "a reference gas, relaxed in r²SCAN in VASP, with its vibrations, 2 runs (2 to 5 atoms): 197 to 443 s each on 16 vCPUs (AMD EPYC).", "a reference gas, relaxed in PBEsol in VASP, with its vibrations, 2 runs (2 to 5 atoms): 195 to 223 s each on 16 vCPUs (AMD EPYC).", "a reference gas, relaxed in RPBE in VASP, with its vibrations, 2 runs (2 to 5 atoms): 90 to 269 s each on 16 vCPUs (AMD EPYC, Intel Xeon).", "a reference gas, relaxed in r²SCAN+rVV10 in VASP, with its vibrations, 2 runs (2 to 5 atoms): 550 to 2,214 s each on 16 vCPUs (AMD EPYC).", "single points in r²SCAN and r²SCAN+rVV10 in VASP, with Bader charges by critic2, and r²SCAN's levels on the fine mesh, 6 runs (95 to 97 atoms): 4,571 to 13,570 s each on 32 vCPUs (AMD EPYC, Intel Xeon).", "a PBEsol single point in VASP, on the coarse mesh, 6 runs (95 to 97 atoms): 1,039 to 2,372 s each on 16 vCPUs (AMD EPYC, Intel Xeon).", "a RPBE single point in VASP, on the coarse mesh, 6 runs (95 to 97 atoms): 632 to 1,874 s each on 16 vCPUs (AMD EPYC, Intel Xeon).", "a search for forms and paths with the learned potential PET-OMat-S 1.0, which only proposes structures (97 atoms): 429 s on 8 vCPUs (AMD EPYC).", "a search for forms and paths with the learned potential PET-MAD-S 1.6, which only proposes structures (97 atoms): 562 s on 8 vCPUs (AMD EPYC).", "the choice of the next runs, with any further paths from the learned potential PET-OMat-S 1.0, 6 runs: 1 to 165 s each on 4 vCPUs (AMD EPYC, Intel Xeon).", "a r²SCAN single point in VASP, to screen a proposed structure, 8 runs (97 atoms): 1,021 to 6,755 s each on 16 vCPUs (AMD EPYC).", "a r²SCAN relaxation in VASP, with the guest's force constants, 2 runs (96 to 97 atoms): 3,140 to 5,436 s each on 32 vCPUs (AMD EPYC).", "a r²SCAN search for a saddle in VASP, with the guest's force constants and a descent to its ends, 2 runs (97 atoms): 8,592 to 14,816 s each on 32 vCPUs (AMD EPYC, Intel Xeon).", "PBEsol single points in VASP, with and without spin, 3 runs (96 to 97 atoms): 2,512 to 3,635 s each on 16 vCPUs (AMD EPYC).", "a search for single sites' forms with the learned potential PET-MAD-S 1.6, which only proposes structures (95 atoms): 303 s on 4 vCPUs (AMD EPYC).", "a search for single sites' forms with the learned potential PET-OMat-S 1.0, which only proposes structures (95 atoms): 158 s on 4 vCPUs (AMD EPYC).", "a r²SCAN relaxation in VASP (95 atoms): 2,554 s on 32 vCPUs (Intel Xeon).", "a search for the guest's forms at a vacancy with the learned potential PET-OMat-S 1.0, which only proposes structures (96 atoms): 129 s on 8 vCPUs (AMD EPYC).", "a search for the guest's forms at a vacancy with the learned potential PET-MAD-S 1.6, which only proposes structures (96 atoms): 255 s on 8 vCPUs (AMD EPYC)."]}